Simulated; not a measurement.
{"formula": "WPt6Cu", "space_group": "P4/mmm", "property": "orbital make-up of the electronic states", "method": {"name": "r²SCAN, with Löwdin's projections of the states", "program": "our DFT code", "known_error": "In our tests on 61 crystals, our DFT code and VASP agreed within 0.05 eV on a centre and 1 point on a share nine times in ten, but another choice of orbitals often changes a share by 10 to 60% of itself, and typically moves a centre by 0.1 eV, or by 0.3 for an early metal's d and 0.7 for a metal's p."}, "notes": ["Our DFT code projects the states on free atoms' orbitals, made orthogonal by Löwdin's method, and our own script averages over energy, so counts and shares are approximate.", "A shell's centre is the mean energy of the middle 80% of its filled states, over all its element's atoms, and its marks are the means around their 10% and 90% points. Its count includes its share of the bonds, so a formally empty shell has one too.", "Energies are from the Fermi level, and states are counted down to −12 eV, or −17 for W 5d. A shell may have gaps between its marks, so its centre is a mean and needn't be a level. Weight in a distant band can pull a mark far out, and the centre too.", "Densities of states are of both spins, and are converged to about 5%, except beside narrow peaks and in dips. Those at the Fermi level are averaged over about 0.1 eV, so beside a steep edge they take in its tail.", "The rest of the states lies in shells that aren't named, such as most elements' outer s, or in no orbital, as between the atoms. Most metals' empty p shells aren't projected on, so their neighbours' counts and shares take in part of that weight.", "These states are calculated without spin–orbit coupling, which would split Pt 5d and W 5d."], "caution": "The crystal's structure or ground state is in some doubt; see the notes after the results.", "structure": {"cell": {"a": 5.539, "c": 3.867}, "sites": [["W", "1a", 0, 0, 0], ["Pt", "2f", 0, 0.5, 0], ["Pt", "4k", 0.2461, 0.2461, 0.5], ["Cu", "1c", 0.5, 0.5, 0]], "relaxed_in": "r²SCAN", "starting_structure": "a guess, made by putting other elements into another crystal's structure, and relaxing or resizing it with learned potentials"}, "values": {"filled_shells": {"W 5d": {"electrons_per_atom": 4.7, "centre_eV": -4.1, "lower_mark_eV": -6.9, "upper_mark_eV": -1.0}, "Pt 5d": {"electrons_per_atom": 8.9, "centre_eV": -3.84, "lower_mark_eV": -6.5, "upper_mark_eV": -1.1}, "Cu 3d": {"electrons_per_atom": 9.8, "centre_eV": -2.05, "lower_mark_eV": -3.8, "upper_mark_eV": -1.0}}, "states_at_the_fermi_level_per_eV_per_atom": 0.54, "mean_states_per_eV_per_atom_in_ranges_from_the_fermi_level": {"−1.5 to 0 eV": 1.03, "−0.3 to 0 eV": 0.72, "0 to 0.3 eV": 0.39, "0 to 1.5 eV": 0.69}, "shares_at_the_fermi_level_percent": {"Pt 5d": 80, "W 5d": 9, "Cu 3d": 4, "the rest": 8}, "states_at_the_fermi_level_per_eV_per_atom_of_its_element": {"W 5d": 0.39, "Pt 5d": 0.58, "Cu 3d": 0.16}}, "ground_state": {"method": "r²SCAN", "program": "our DFT code", "energy_above_hull_meV_per_atom": 0, "magnetic_order": "none"}, "notes_on_the_results": {"notes": ["Within 1.5 eV of the Fermi level the density of states, per eV and atom and averaged over about 0.1 eV, is highest (1.66) at the lower end of that range. Within 1.5 eV of the Fermi level it is lowest (0.34) at +0.45 eV.", "The remaining notes are on the crystal's structure and ground state.", "Learned potentials relaxed some other structures of this formula and put them higher, and DFT didn't calculate them, so one may still be lower."]}, "run_times": {"this_property": ["Our DFT code, r²SCAN single point with density of states (8 atoms, 441 k-points, 2,448-point k-mesh for the density of states): 24 s on 16 vCPUs (Intel Xeon)."]}}